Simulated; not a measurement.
{"property": "segregation of a dopant, solute or vacancy to a planar fault", "host": "GaN", "host_structure": "wurtzite", "fault": "I1 stacking fault on (0 0 0 1)", "guest": "Mg on a site of Ga, at a charge of −1", "series": ["Guests on sites of Ga at the I1 stacking fault on (0 0 0 1) in wurtzite GaN"], "definition": "A segregation energy is that of the cell with the guest at a site, less that with it at the reference, 11.3 Å from the fault's middle. A negative one means that the fault binds the guest. The cell has a uniform background of opposite charge, and no free carriers. The record is for this charge alone, which needn't be the stable one. The fault is polar: in r²SCAN an electron's potential energy steps by −0.092 eV across it, as the height rises towards the cation face. So a negative guest lies 0.092 eV higher anywhere below the fault, until free carriers screen the step. Its energies are shifted to count from the crystal on the other side, with the repeated cell's own field taken out. Every method takes r²SCAN's step, so they agree more than they otherwise would.", "method": "r²SCAN, with plane waves and PAW, in a fixed periodic cell of 216 sites, in which the faults lie 23 Å apart and the guest 11.0 Å from its images. The learned potential PET-MAD, which knows no charge, relaxed 24 starts, with the guest or its neighbours pushed off each site. r²SCAN relaxed every atom, from each ideal site, shaken and without symmetry. The plane waves faded out smoothly about a cutoff of 510 eV, with Gaussian smearing of 0.01 eV, and energies are taken to zero width. The k-mesh was 2×2×1, shifted off Γ. The DFT code's search for lower electronic states ran on each final structure, and included magnetic ones. HSE06 and PBEsol repeated the main sites as single points on r²SCAN's structures, at 480 and 480 eV. The structures were scaled by 1.000 for PBEsol, which brings the pure host to that functional's own volume. There is no spin–orbit coupling, and no vibration or temperature. Neighbours are listed out to 2.37 Å, or to 1.22 times the nearest one's distance if that is more.", "known_errors": "No segregation energy has been checked against a measurement. Wider or longer cells moved ten guests' energies by 0.003 eV (3%) on average, and at most by 0.019. A search with about three times the starts, and harder shakes, changed one of 32 cases drawn at random by over 0.01 eV: an interstitial H, by 0.08. None of those guests had a lone pair.", "segregation_energy_on_the_site_nearest_the_fault's_middle_eV": {"r2SCAN": 0.085, "HSE06": 0.085, "PBEsol": 0.085}, "agreement": "The methods agree on the sign. They span 0, or 0% of their mean size.", "lowest_site_near_the_fault": {"height_ang": 4.21, "segregation_energy_eV": {"r2SCAN": 0.001, "HSE06": -0.003, "PBEsol": 0.003}}, "sites": [{"height_ang": -0.98, "segregation_energy_eV": {"r2SCAN": 0.085, "HSE06": 0.085, "PBEsol": 0.085}, "r2SCAN": {"without_the_guest": {"stacking": "cubic", "neighbours_ang": "3 N at 1.946, 1 N at 1.955", "bader_charge_e": 1.66}, "neighbours_ang": "3 N at 2.033, 1 N at 2.051", "move_off_the_site_ang": 0.01, "bader_charge_e": 1.7, "gap_on_a_mesh_that_misses_the_band_edges_eV": 2.88}}, {"height_ang": 1.62, "segregation_energy_eV": {"r2SCAN": 0.055, "HSE06": 0.051, "PBEsol": 0.053}, "r2SCAN": {"without_the_guest": {"stacking": "hexagonal", "neighbours_ang": "3 N at 1.947, 1 N at 1.953", "bader_charge_e": 1.66}, "neighbours_ang": "3 N at 2.031, 1 N at 2.041", "move_off_the_site_ang": 0.01, "bader_charge_e": 1.69, "gap_on_a_mesh_that_misses_the_band_edges_eV": 2.92}}, {"height_ang": -3.57, "segregation_energy_eV": {"r2SCAN": 0.101}, "r2SCAN": {"without_the_guest": {"stacking": "hexagonal", "neighbours_ang": "3 N at 1.946, 1 N at 1.953", "bader_charge_e": 1.67}, "neighbours_ang": "3 N at 2.033, 1 N at 2.047", "move_off_the_site_ang": 0.01, "bader_charge_e": 1.7, "gap_on_a_mesh_that_misses_the_band_edges_eV": 2.85}}, {"height_ang": 4.21, "segregation_energy_eV": {"r2SCAN": 0.001, "HSE06": -0.003, "PBEsol": 0.003}, "r2SCAN": {"without_the_guest": {"stacking": "hexagonal", "neighbours_ang": "3 N at 1.946, 1 N at 1.953", "bader_charge_e": 1.67}, "neighbours_ang": "3 N at 2.033, 1 N at 2.049", "move_off_the_site_ang": 0.01, "bader_charge_e": 1.7, "gap_on_a_mesh_that_misses_the_band_edges_eV": 2.93}}, {"height_ang": 9.39, "segregation_energy_eV": {"r2SCAN": 0.0}, "r2SCAN": {"without_the_guest": {"stacking": "hexagonal", "neighbours_ang": "3 N at 1.946, 1 N at 1.953", "bader_charge_e": 1.67}, "neighbours_ang": "3 N at 2.033, 1 N at 2.049", "move_off_the_site_ang": 0.01, "bader_charge_e": 1.7, "gap_on_a_mesh_that_misses_the_band_edges_eV": 2.88}}, {"height_ang": -11.35, "role": "the reference", "stands_at_eV": 0.092, "r2SCAN": {"without_the_guest": {"stacking": "hexagonal", "neighbours_ang": "3 N at 1.946, 1 N at 1.953", "bader_charge_e": 1.67}, "neighbours_ang": "3 N at 2.033, 1 N at 2.049", "move_off_the_site_ang": 0.01, "bader_charge_e": 1.7, "gap_on_a_mesh_that_misses_the_band_edges_eV": 2.85}}], "clean_fault_r2SCAN": {"energy_mJ_per_m2": 25.0, "expansion_along_the_normal_ang": 0.005, "volume_for_each_site_ang3": 11.38}, "perfect_crystal_r2SCAN": {"space_group": "P6_3mc (186)", "unstrained_cell_to_which_the_indices_refer": {"a_ang": 3.184, "b_ang": 3.184, "c_ang": 5.184, "alpha": 90.0, "beta": 90.0, "gamma": 120.0}, "bulk_modulus_at_fixed_shape_and_sites_GPa": 197, "unstrained_gap_eV": 2.37}, "structures_r2SCAN": {"about": "The atoms are those nearest the guest, in Å from it, with z along the fault's normal.", "cell_ang": [[9.551, -5.514, 0.0], [0.0, 11.029, 0.0], [-1.592, 0.919, 23.334]], "at_a_height_of_-0.98_ang": ["Mg 0.000 0.000 0.000", "N 1.667 -0.962 -0.653", "N -1.667 -0.962 -0.653", "N 0.000 1.925 -0.653", "N 0.000 0.000 2.051", "Ga 1.602 -0.925 -2.560", "Ga -1.602 -0.925 -2.560", "Ga 0.000 1.850 -2.560", "Ga 1.579 2.761 0.004", "Ga 3.181 -0.013 0.004", "Ga -1.602 -2.748 0.004", "Ga 1.602 -2.748 0.004", "Ga -3.181 -0.013 0.004", "Ga -1.579 2.761 0.004", "Ga 0.000 -1.824 2.610", "Ga 1.579 0.912 2.610", "Ga -1.580 0.912 2.610", "N 0.000 0.000 -3.211"], "at_the_reference": ["Mg 0.000 0.000 0.000", "N -1.667 -0.963 -0.654", "N 1.667 -0.963 -0.654", "N 0.000 1.925 -0.654", "N 0.000 0.000 2.049", "Ga -1.602 -0.925 -2.561", "Ga 1.602 -0.925 -2.561", "Ga 0.000 1.850 -2.561", "Ga -1.579 -0.912 2.604", "Ga 1.579 -0.912 2.604", "Ga 0.000 1.824 2.604", "Ga 1.578 2.763 0.004", "Ga -1.603 -2.748 0.004", "Ga 1.603 -2.748 0.004", "Ga -3.181 -0.015 0.004", "Ga -1.578 2.762 0.004", "Ga 3.181 -0.015 0.004", "N 0.000 0.000 -3.212"]}, "run_times": ["r²SCAN relaxation of the perfect crystal, in the DFT code (4 atoms): 12 s on 8 vCPUs (AMD EPYC).", "r²SCAN relaxation of a fault, with single points of it and of the perfect crystal, in the DFT code, 2 runs (18 to 38 atoms): 34 to 127 s each on 16 vCPUs (AMD EPYC).", "a search of a guest's sites and forms on the learned potential PET-MAD (216 atoms): 109 s on 16 vCPUs (AMD EPYC).", "r²SCAN runs of the wide cell without a guest, in the DFT code, 2 runs (216 atoms): 61 to 105 s each on 16 vCPUs (AMD EPYC, Intel Xeon).", "r²SCAN relaxation and single point of a guest at one site, in the DFT code, 6 runs (216 atoms): 455 to 1,141 s each on 16 vCPUs (AMD EPYC, Intel Xeon).", "HSE06 single points on r²SCAN's structures, in the DFT code (216 atoms): 4,764 s on 32 vCPUs (AMD EPYC 9755).", "PBEsol search for the perfect crystal's volume, in the DFT code (4 atoms): 4 s on 8 vCPUs (AMD EPYC).", "PBEsol single points on r²SCAN's structures, in the DFT code, 4 runs (216 atoms): 162 to 296 s each on 16 vCPUs (AMD EPYC, Intel Xeon, Intel Xeon 6975P-C)."]}